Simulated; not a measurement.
{"formula": "YInS3", "space_group": "Ama2", "property": "band gap", "method": {"name": "HSE06, without phonons or spin–orbit coupling, but for the values that name the coupling", "program": "dft", "known_error": "In our tests on 150 semiconductors to which it gave 1 to 4 eV, HSE06 missed the measured gap by 0.3 eV on average, and was up to about 1 eV too narrow in ionic ones."}, "values": {"band_gap_eV": 3.03, "gap_type": "direct", "valence_top_at": "Γ", "conduction_bottom_at": "Γ", "least_direct_gap_eV": 3.03, "band_gap_with_spin_orbit_eV": 3.03}, "structure": {"cell": {"a": 4.044, "b": 20.574, "c": 6.527}, "sites": [["Y", "4b", 0.25, 0.1706, 0], ["In", "4b", 0.25, 0.3838, 0.0576], ["S", "4b", 0.25, 0.0697, 0.7198], ["S", "4b", 0.25, 0.2763, 0.2554], ["S", "4b", 0.25, 0.3911, 0.6892]], "relaxed_in": "r²SCAN+rVV10", "starting_structure": "a guess, made by putting other elements into a known structure and scaling its cell"}, "ground_state": {"method": "r²SCAN+rVV10", "program": "dft", "energy_above_hull_meV_per_atom": 71, "band_gap_eV": 2.43, "magnetic_order": "none"}, "notes_on_the_results": {"notes": ["Spin–orbit coupling doesn't change the gap in r²SCAN on this structure, and so is taken not to change HSE06's."]}, "run_times": {"this_property": ["HSE06 single point with band energies (10 atoms, 36 k-points, bands at 3 k-points): 18 s on 16 vCPUs (AMD EPYC).", "r²SCAN single point, 2 runs (10 atoms): 8 s (36 k-points) and 14 s (144 k-points) on 4 vCPUs (AMD EPYC).", "r²SCAN single point with band energies, 4 runs (10 atoms, 36 k-points): from 9 s (bands at 7 k-points) to 20 s (bands at 61 k-points) on 4 vCPUs (AMD EPYC), summing to 49 s.", "r²SCAN+SOC single point with band energies (10 atoms, 36 k-points, with a search for the band edges over many further k-points): 25 s on 16 vCPUs (AMD EPYC).", "Together these used 16 vCPU-minutes.", "Of these, the runs added for a study of the band edges with spin–orbit coupling (methods run: r²SCAN, r²SCAN+SOC) used 11 vCPU-minutes.", "A calculation may also rest on runs that weren't added for it."]}}